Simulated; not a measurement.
{"material": "Pm-3m HoHg(110) on P-6m2 InSe(0001)", "family": "metals on semiconductors and insulators", "design": {"substrate": "InSe P-6m2", "film": "HoHg", "fit": 1}, "method": "One abrupt interface between two stoichiometric slabs in vacuum, at 0 K, with the film strained to the substrate. Indices are on the axes of each space group's standard setting. Each crystal was relaxed beforehand in r²SCAN+rVV10 in VASP. The learned potential PET-MAD ranked its faces and endings, and with D3 chose the arrangement, and but for magnetic metals and some other magnets set the film's thinning and inner displacements and each slab's far face, which DFT holds as they are. r²SCAN+rVV10 in our DFT code (PAW, 480 eV, dipole correction) relaxed up to 6 Å on each side of the interface, and the same atoms of each slab alone, for up to three pairs of endings. The values are those of the pair with the highest work of separation less the cost of its two cuts, which is the potential's less what the bare slabs gain in DFT. Band edges are those of the unstrained bulk crystals in HSE06, plus any spin–orbit shift from r²SCAN in VASP, lined up by the atoms' potentials in each slab's middle, and followed to the interface along any field there.", "check_against_measurements": {"summary": "The barriers were compared with published measurements on 249 pairs, whatever face was measured and with a pair's two barriers related by its measured gap, and were 0.45 eV off for electrons and 0.53 for holes (root mean square), with the largest misses on wide gaps. Their differences between two substrates under one metal beat predicting none, though for electrons only narrowly without the gaps of over 5 eV, but those between two metals on one substrate didn't: they were 0.44 eV off against 0.38, though 70% of those measured at 0.2 eV or more had the right sign. The works were compared with those of 62 pairs, mostly from liquid drops on ceramics or glass and then raised by 28% (the median by which the solid metals' calculated surface energies exceed their liquids' measured surface tensions), and were 0.76 J/m² too high on average, most of all on nitrides, SiC and diamond, and their differences were worse than predicting none (1.04 against 0.54 J/m²). The dipole is unchecked. Where two metals' barriers were calculated to differ by 0.65 eV or more, the measured difference was typically a third of that, so a ranking of metals is the calculation's, and may not hold in real contacts. The 25 electron barriers that were calculated at 0.6 eV or less, with 1.5 eV or more for holes, were 0.5 eV too low on average. About a fifth of the library was added after this comparison: most of its magnets, ordered alloys and semimetals, every crystal of over 24 atoms, and those with Pr, Nd or a noble gas. Eleven electron barriers with those metals, seven of them Cr's, were then 0.77 eV off, or 0.43 without Cr on BN, which was 2.2 eV too low. Three more were stopped unfinished.", "properties": {"electron barrier": {"bar": "missed, with an error in a change of substrate of 0.63 eV, against a bar of 0.40 and 1.31 for predicting no change", "least_change_taken_as_resolved": "0.65 eV"}, "hole barrier": {"bar": "missed, with an error in a change of substrate of 0.80 eV, against a bar of 0.40 and 1.71 for predicting no change", "least_change_taken_as_resolved": "0.8 eV"}}, "failed": {"a barrier's change between two metals on one substrate": "an error of 0.44 eV, against a bar of 0.40 and 0.38 for predicting no change", "work of separation": "an error in a change of 1.04 J/m², against a bar of 0.45 and 0.54 for predicting no change"}}, "known_limit": "Against measurements of liquid metals on crystals with a gap, this method's works of separation did worse than predicting no change. They are those of ideal, clean faces, and can be many times the measured ones, above all on diamond, SiC and nitrides. Where our DFT code holds a lanthanide's 4f shell in the core, it uses pslibrary's PAW files with an added f projector. That projector was set by agreement with VASP, so a repeat in VASP isn't wholly independent.", "warnings": ["The 4f electrons of Ho are held in the core, as for a trivalent atom, by pslibrary's PAW files with an added f projector that was set by agreement with VASP.", "Nothing tests how far the two crystals would react in time, or whether this interface could be grown. Other faces, endings or oxygen contents can give very different values."], "caution": "Some of these results are doubtful; see the notes after them.", "substrate": {"formula": "InSe", "space_group": "P-6m2", "lattice_lengths_A": [4.026, 4.026, 16.891], "face": "(0001)", "cells_in_the_ending": 1, "outer_planes_before_relaxing": "Se, In at 1.3 Å", "on_the_relaxed_bare_face": "each element's outermost atom lies at a depth of 0.0 Å for Se and 1.3 Å for In", "hse06_gap_eV": 1.1, "r2scan_rvv10_gap_without_spin_orbit_coupling_eV": 0.79, "spin_orbit_coupling_included": true, "bare_ionisation_energy_eV": 5.66, "bare_electron_affinity_eV": 4.56}, "film": {"formula": "HoHg", "space_group": "Pm-3m", "lattice_lengths_A": [3.66, 3.66, 3.66], "face": "(110)", "cells_in_the_ending": 1, "outer_planes_before_relaxing": "HoHg, HoHg at 2.6 Å", "on_the_relaxed_bare_face": "each element's outermost atom lies at a depth of 0.0 Å for Ho and 0.1 Å for Hg", "note": "The lattice lengths are the unstrained crystal's, and the bare levels the strained film's.", "bare_work_function_eV": 3.76}, "fit": "4 cells of HoHg(110) on 5 of InSe(0001), with [001] along [1-100], in 70.2 Å² and 120 atoms; the film is strained by −2.8% and −4.7% in the plane and +3.4% along its normal", "values": {"electron_barrier_eV": 0.8, "hole_barrier_eV": 0.3, "work_of_separation_J_per_m2": 1.44, "shortest_distance_across_A": 2.7, "interface_dipole_eV": -1.59}, "standard_errors": {}, "definitions": {"electron_barrier_eV": "The substrate's conduction edge less the Fermi level.", "hole_barrier_eV": "The Fermi level less the substrate's valence edge.", "work_of_separation_J_per_m2": "The energy to part the interface into two relaxed slabs, with the film still strained.", "shortest_distance_across_A": "The shortest distance between an atom of the substrate and one of the film.", "interface_dipole_eV": "How far joining raises the film's levels against the substrate's, from where a common vacuum level puts them."}, "search": ["the learned potential PET-MAD, with D3's dispersion, relaxed 32 placings, and has a work of separation of 1.34 J/m² for this one", "InSe ends, before relaxing and in one cell of its face, in Se, In at 1.3 Å", "HoHg ends, before relaxing and in one cell of its face, in HoHg, HoHg at 2.6 Å", "the potential has no spin, and was given Y in place of Ho"], "other_endings": [], "bonding": "shortest distance across 2.70 Å (Ho–Se, the film's atom first); contacts within 1.17 times their covalent radii and 0.7 Å of both atoms' shortest: Ho–Se 14.2 per nm² at 2.70–3.05 Å, Hg–Se 2.8 per nm² at 2.77 Å", "structure": {"cell_A": [[0.0, 6.973, 0.0], [-10.065, -3.487, 0.0], [0.0, 0.0, 57.6]], "symbols": "Se In In Se Se In In Se Se In In Se Se In In Se Se In In Se Se In In Se Se In In Se Se In In Se Se In In Se Se In In Se Se In In Se Se In In Se Se In In Se Se In In Se Se In In Se Se In In Se Se In In Se Se In In Se Se In In Se Se In In Se Ho Hg Ho Hg Ho Hg Ho Hg Ho Hg Ho Hg Ho Hg Ho Hg Ho Hg Ho Hg Ho Hg Ho Hg Ho Hg Ho Hg Ho Hg Ho Hg Ho Hg Ho Hg Ho Hg Ho Hg", "substrate_atoms": 80, "positions_from_the_learned_potential_A": [[-8.05, 0.01, 6.76], [-8.05, 2.33, 8.03], [-8.05, 2.32, 10.82], [-8.05, 0.0, 12.09], [-6.04, 1.16, 15.21], [-8.05, 0.0, 16.48], [-8.05, 0.0, 19.27], [-6.04, 1.16, 20.54], [-8.05, 0.0, 23.66], [-8.05, 2.32, 24.93], [-8.05, 2.32, 27.71], [-8.05, 0.0, 28.98], [-6.04, 1.16, 32.1], [-8.05, -0.0, 33.4], [-8.03, 2.28, 35.64], [-5.85, 1.28, 37.52], [-4.02, 0.01, 6.76], [-4.02, 2.33, 8.03], [-4.03, 2.32, 10.82], [-4.03, 0.0, 12.09], [-2.01, 1.16, 15.21], [-4.03, 0.0, 16.48], [-4.03, 0.0, 19.27], [-2.01, 1.16, 20.54], [-4.03, 0.0, 23.66], [-4.03, 2.32, 24.93], [-4.03, 2.32, 27.71], [-4.03, 0.0, 28.98], [-2.01, 1.16, 32.1], [-4.03, -0.01, 33.4], [-4.03, 2.25, 35.52], [-2.21, 1.28, 37.52], [-6.03, 3.49, 6.76], [-6.03, -1.16, 8.03], [-6.04, -1.16, 10.82], [-6.04, 3.49, 12.09], [-4.03, 4.65, 15.21], [-6.04, 3.49, 16.48], [-6.04, 3.49, 19.27], [-4.03, 4.65, 20.54], [-6.04, 3.49, 23.66], [-6.04, -1.16, 24.93], [-6.04, -1.16, 27.71], [-6.04, 3.49, 28.98], [-4.03, 4.65, 32.1], [-6.03, 3.48, 33.44], [-6.11, -1.04, 35.63], [-4.03, 4.73, 37.14], [-10.06, -3.48, 6.76], [-10.06, -1.16, 8.03], [-10.06, -1.16, 10.82], [0.0, 0.0, 12.09], [-8.05, -2.32, 15.21], [0.0, 0.0, 16.48], [0.0, 0.0, 19.27], [-8.05, -2.32, 20.54], [0.0, 0.0, 23.66], [-10.06, -1.16, 24.93], [-10.06, -1.16, 27.71], [0.0, 0.0, 28.98], [-8.05, -2.32, 32.1], [-0.0, 6.97, 33.4], [-0.03, 2.28, 35.64], [-8.13, -2.19, 37.49], [-2.01, 3.49, 6.76], [-2.01, 5.82, 8.03], [-2.01, 5.81, 10.82], [-2.01, 3.49, 12.09], [0.0, 4.65, 15.21], [-2.01, 3.49, 16.48], [-2.01, 3.49, 19.27], [0.0, 4.65, 20.54], [-2.01, 3.49, 23.66], [-2.01, 5.81, 24.93], [-2.01, 5.81, 27.71], [-2.01, 3.49, 28.98], [0.0, 4.65, 32.1], [-2.02, 3.48, 33.43], [-1.94, 5.93, 35.63], [-9.99, 1.3, 37.5], [-9.06, -0.5, 50.84], [-6.55, -2.25, 50.61], [-6.54, -0.51, 47.92], [-9.06, -2.25, 48.18], [-9.06, -0.51, 45.27], [-6.54, -2.25, 45.27], [-6.53, -0.51, 42.68], [-9.0, -2.25, 42.42], [-9.14, -0.52, 39.5], [-6.44, -2.2, 40.19], [-4.03, -0.5, 50.84], [-1.51, 4.73, 50.61], [-1.51, -0.51, 47.92], [-4.02, 4.72, 48.18], [-4.03, -0.51, 45.27], [-1.51, 4.72, 45.27], [-1.52, -0.51, 42.67], [-4.03, 4.74, 42.42], [-4.01, -0.46, 39.21], [-1.61, 4.75, 40.19], [-9.06, 2.98, 50.84], [-6.55, 1.24, 50.61], [-6.54, 2.98, 47.92], [-9.06, 1.24, 48.18], [-9.06, 2.98, 45.27], [-6.54, 1.24, 45.27], [-6.5, 2.95, 42.61], [-9.12, 1.23, 42.39], [-8.96, 2.97, 39.51], [-6.6, 1.11, 40.24], [-4.03, 2.98, 50.84], [-1.51, 1.24, 50.61], [-1.51, 2.98, 47.92], [-4.02, 1.24, 48.18], [-4.03, 2.98, 45.27], [-1.51, 1.24, 45.27], [-1.55, 2.95, 42.62], [-4.02, 1.2, 42.05], [-4.03, 2.94, 39.27], [-1.44, 1.13, 40.24]], "relaxed_positions_A": [[-8.05, 0.01, 6.76], [-8.05, 2.33, 8.03], [-8.05, 2.32, 10.82], [-8.05, 0.0, 12.09], [-6.04, 1.16, 15.21], [-8.05, 0.0, 16.48], [-8.05, 0.0, 19.27], [-6.04, 1.16, 20.54], [-8.05, 0.0, 23.66], [-8.05, 2.32, 24.93], [-8.05, 2.32, 27.71], [-8.05, 0.0, 28.98], [-6.04, 1.16, 32.1], [-8.06, 0.0, 33.41], [-8.06, 2.28, 35.62], [-5.82, 1.24, 37.51], [-4.02, 0.01, 6.76], [-4.02, 2.33, 8.03], [-4.03, 2.32, 10.82], [-4.03, 0.0, 12.09], [-2.01, 1.16, 15.21], [-4.03, 0.0, 16.48], [-4.03, 0.0, 19.27], [-2.01, 1.16, 20.54], [-4.03, 0.0, 23.66], [-4.03, 2.32, 24.93], [-4.03, 2.32, 27.71], [-4.03, 0.0, 28.98], [-2.01, 1.16, 32.1], [-4.03, -0.02, 33.4], [-4.05, 2.25, 35.49], [-2.25, 1.25, 37.51], [-6.03, 3.49, 6.76], [-6.03, -1.16, 8.03], [-6.04, -1.16, 10.82], [-6.04, 3.49, 12.09], [-4.03, 4.65, 15.21], [-6.04, 3.49, 16.48], [-6.04, 3.49, 19.27], [-4.03, 4.65, 20.54], [-6.04, 3.49, 23.66], [-6.04, -1.16, 24.93], [-6.04, -1.16, 27.71], [-6.04, 3.49, 28.98], [-4.03, 4.65, 32.1], [-6.04, 3.49, 33.43], [-6.1, -1.11, 35.6], [-4.04, 4.69, 37.19], [-10.06, -3.48, 6.76], [-10.06, -1.16, 8.03], [-10.06, -1.16, 10.82], [0.0, 0.0, 12.09], [-8.05, -2.32, 15.21], [0.0, 0.0, 16.48], [0.0, 0.0, 19.27], [-8.05, -2.32, 20.54], [0.0, 0.0, 23.66], [-10.06, -1.16, 24.93], [-10.06, -1.16, 27.71], [0.0, 0.0, 28.98], [-8.05, -2.32, 32.1], [0.01, 6.98, 33.41], [-0.04, 2.28, 35.63], [-8.17, -2.22, 37.55], [-2.01, 3.49, 6.76], [-2.01, 5.82, 8.03], [-2.01, 5.81, 10.82], [-2.01, 3.49, 12.09], [0.0, 4.65, 15.21], [-2.01, 3.49, 16.48], [-2.01, 3.49, 19.27], [0.0, 4.65, 20.54], [-2.01, 3.49, 23.66], [-2.01, 5.81, 24.93], [-2.01, 5.81, 27.71], [-2.01, 3.49, 28.98], [0.0, 4.65, 32.1], [-2.02, 3.49, 33.43], [-2.0, 5.87, 35.58], [-9.96, 1.27, 37.55], [-9.06, -0.5, 50.69], [-6.55, -2.24, 50.46], [-6.54, -0.5, 47.77], [-9.06, -2.24, 48.04], [-9.06, -0.5, 45.13], [-6.54, -2.24, 45.13], [-6.52, -0.49, 42.55], [-8.99, -2.24, 42.36], [-9.09, -0.5, 39.54], [-6.45, -2.2, 40.13], [-4.03, -0.5, 50.69], [-1.52, 4.73, 50.46], [-1.51, -0.5, 47.77], [-4.02, 4.73, 48.04], [-4.03, -0.5, 45.13], [-1.51, 4.73, 45.13], [-1.53, -0.49, 42.54], [-4.03, 4.74, 42.36], [-4.03, -0.43, 39.15], [-1.61, 4.75, 40.13], [-9.06, 2.99, 50.69], [-6.55, 1.25, 50.46], [-6.54, 2.98, 47.77], [-9.06, 1.24, 48.04], [-9.06, 2.99, 45.13], [-6.54, 1.24, 45.13], [-6.51, 2.97, 42.53], [-9.14, 1.24, 42.36], [-9.04, 2.99, 39.54], [-6.6, 1.2, 40.16], [-4.03, 2.99, 50.69], [-1.52, 1.25, 50.46], [-1.51, 2.98, 47.77], [-4.02, 1.24, 48.04], [-4.03, 2.99, 45.13], [-1.51, 1.24, 45.13], [-1.55, 2.97, 42.53], [-4.03, 1.21, 41.97], [-4.04, 2.95, 39.3], [-1.46, 1.22, 40.16]], "largest_force_eV_per_A": 0.019}, "notes_on_the_results": {"warnings": ["The joined cell has rearranged, moving an atom of In in InSe by 2.5 Å, and another search could end elsewhere."]}, "run_times": ["structure search with the learned potential PET-MAD and D3 (120 atoms): 253 s on 16 vCPUs (AMD EPYC).", "r²SCAN+rVV10 potentials and edges of a bulk crystal in our DFT code (8 atoms): 7 s on 16 vCPUs (AMD EPYC).", "HSE06 band edges of a bulk crystal in our DFT code (8 atoms): 10 s on 16 vCPUs (AMD EPYC).", "r²SCAN+rVV10 relaxation of a slab in our DFT code, 3 runs (40 to 120 atoms): 95 to 951 s each on 16 vCPUs (AMD EPYC).", "r²SCAN+rVV10 single point of a slab in our DFT code (120 atoms): 539 s on 60 vCPUs (Intel Xeon).", "r²SCAN+rVV10 single point of a slab in our DFT code, 2 runs (40 to 80 atoms): 65 to 135 s each on 16 vCPUs (AMD EPYC)."]}